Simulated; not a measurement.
{"formula": "PrHoS3", "space_group": "Cmcm", "property": "effective masses", "method": {"name": "r²SCAN without spin–orbit coupling or phonons, as the bare bands' conductivity masses, averaged over each edge's carriers at 300 K", "program": "Our DFT code and BoltzTraP2 26.3.1", "known_error": "We have no test with 4f electrons in the core, and in our tests against HSE06 with spin–orbit coupling, r²SCAN's mean masses were 8% off for the electrons of 12 semiconductors and 13% off for the holes of nine, which were mostly too light."}, "notes": ["A carrier's mass is the harmonic mean over directions.", "The distance to the next band is the least at one k-point, among the states within 0.1 eV of the edge.", "Real 4f levels, which are left out, can lie within the gap, and then take the place of a band edge.", "Coordinates of k are in the reciprocal axes of the conventional cell.", "The remaining notes are on the crystal's structure and ground state.", "Pr and Ho are calculated as trivalent, with their 4f electrons held in the core, so those moments and levels are left out. Their PAW files are pslibrary's, regenerated with an added f projector that was set by agreement with VASP."], "values": {"electron_mass_mₑ": 0.55, "electron_masses_by_direction_mₑ": {"along a": 0.41, "along c": 0.67, "along b": 0.67}, "electron_density_of_states_mass_mₑ": 0.56, "effective_density_of_conduction_states_at_300_K_per_cm3": 1.1e+19, "conduction_bottom_at": "zone-boundary point k = (0, 1, 0)", "distance_to_the_next_conduction_band_eV": 0.81, "hole_mass_mₑ": 0.74, "hole_masses_by_direction_mₑ": {"along c": 0.38, "along a": 1.4, "along b": 1.4}, "hole_density_of_states_mass_mₑ": 0.85, "effective_density_of_valence_states_at_300_K_per_cm3": 2e+19, "valence_top_at": "Γ", "distance_to_the_next_valence_band_eV": 0.26}, "structure": {"cell": {"a": 3.916, "b": 12.732, "c": 9.597}, "sites": [["Pr", "4c", 0, 0.253, 0.25], ["Ho", "4a", 0, 0, 0], ["S", "4c", 0, 0.912, 0.25], ["S", "8f", 0, 0.3582, 0.5644]], "relaxed_in": "r²SCAN", "starting_structure": "a guess, made by putting other elements into another crystal's structure, and relaxing or resizing it with learned potentials"}, "ground_state": {"method": "r²SCAN", "program": "our DFT code", "energy_above_hull_meV_per_atom": 0, "magnetic_order_without_4f_moments": "none"}, "notes_on_the_results": {"notes": ["The remaining notes are on the crystal's structure and ground state.", "At its size, the gap in r²SCAN is typically 20 to 40% too narrow, by our tests, and can be under half the real one."]}, "run_times": {"this_property": ["Our DFT code, r²SCAN single point with band energies, 2 runs (10 atoms, 48 k-points): 12 s (bands at 35 k-points) and 17 s (bands at 66 k-points) on 4 vCPUs (Intel Xeon).", "Our DFT code, r²SCAN single point with band energies, 4 runs (10 atoms, 48 k-points): from 12 s (bands at 320 k-points) to 14 s (bands at 235 k-points) on 16 vCPUs (Intel Xeon), summing to 53 s.", "BoltzTraP2, band interpolation and Boltzmann transport (10 atoms, 5 bands, 449 irreducible k-points): 17 s on 4 vCPUs (AMD EPYC).", "Together these used 17 vCPU-minutes."]}}